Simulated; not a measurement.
{"series": "added HX (1.9 per nm², or 1/2 for each (1×1) cell of the unreconstructed face), on hydroxylated monoclinic ZrO₂(001), with 7.5 bridging OH per nm²", "what_changes": "the halogen X", "about": "These values are gathered from the members' own records, and the series may have further members that aren't given here. A pair of members is compared in the methods that have both. The methods disagree on it if two put it in opposite orders, each by more than any stated margin, and it's otherwise too close to tell if one is within that margin. Signs are counted likewise. A percentage is null where the mean size is within the margin. Agreement between methods doesn't show that they're right.", "quantities": [{"quantity": "the mean energy of HX(g) → HX(surface, split or whole), in eV", "methods_and_checks": ["r²SCAN+rVV10, on the lowest structures that a search on learned potentials and DFT's relaxations found. A mean or a change counts from the starting surface. RPBE, rev-vdW-DF2 and HSE06 are single points on the r²SCAN+rVV10 structures and lattice, and of those only rev-vdW-DF2 has dispersion. The cell keeps the untreated lattice, so a modified layer can be strained. Energies have no zero-point, thermal or spin–orbit terms, and none is a barrier. These values haven't been checked against measurements."], "members": [{"member": "F", "note": "The added atoms lie on the surface, and break none of its back bonds. Still whole: 0 of the 2 HF.", "r²SCAN+rVV10": -1.64, "RPBE": -0.85, "rev-vdW-DF2": -1.41, "HSE06": -1.33}, {"member": "Cl", "note": "The added atoms lie on the surface, and break none of its back bonds. Still whole: 0 of the 2 HCl.", "r²SCAN+rVV10": -1.63, "RPBE": -0.66, "rev-vdW-DF2": -1.39, "HSE06": -1.27}], "agreement": {"margin": 0.03, "all methods": {"on_each_member's_sign": {"agree": 2, "disagree": 0}, "on_each_pair's_order": {"agree": 0, "disagree": 0, "too_close_to_tell": 1}}, "RPBE against r²SCAN+rVV10": {"on_each_member's_sign": {"agree": 2, "disagree": 0}, "on_each_pair's_order": {"agree": 0, "disagree": 0, "too_close_to_tell": 1}, "mean_difference": 0.88, "mean_absolute_difference_as_percent_of_the_mean_size": 53.8, "mean_absolute_difference_in_changes_between_members_as_percent_of_their_mean_size": null}, "rev-vdW-DF2 against r²SCAN+rVV10": {"on_each_member's_sign": {"agree": 2, "disagree": 0}, "on_each_pair's_order": {"agree": 0, "disagree": 0, "too_close_to_tell": 1}, "mean_difference": 0.235, "mean_absolute_difference_as_percent_of_the_mean_size": 14.4, "mean_absolute_difference_in_changes_between_members_as_percent_of_their_mean_size": null}, "HSE06 against r²SCAN+rVV10": {"on_each_member's_sign": {"agree": 2, "disagree": 0}, "on_each_pair's_order": {"agree": 0, "disagree": 0, "too_close_to_tell": 1}, "mean_difference": 0.335, "mean_absolute_difference_as_percent_of_the_mean_size": 20.5, "mean_absolute_difference_in_changes_between_members_as_percent_of_their_mean_size": null}}}, {"quantity": "the rise of the vacuum level over the slab's inside, in eV", "methods_and_checks": ["r²SCAN+rVV10, on the lowest structures that a search on learned potentials and DFT's relaxations found. A mean or a change counts from the starting surface. RPBE, rev-vdW-DF2 and HSE06 are single points on the r²SCAN+rVV10 structures and lattice, and of those only rev-vdW-DF2 has dispersion. The cell keeps the untreated lattice, so a modified layer can be strained. Energies have no zero-point, thermal or spin–orbit terms, and none is a barrier. These values haven't been checked against measurements."], "members": [{"member": "F", "r²SCAN+rVV10": -0.12, "RPBE": -0.09, "rev-vdW-DF2": -0.12, "HSE06": -0.11}, {"member": "Cl", "r²SCAN+rVV10": 0.55, "RPBE": 0.57, "rev-vdW-DF2": 0.51, "HSE06": 0.54}], "agreement": {"margin": 0.03, "all methods": {"on_each_member's_sign": {"agree": 2, "disagree": 0}, "on_each_pair's_order": {"agree": 1, "disagree": 0}}, "RPBE against r²SCAN+rVV10": {"on_each_member's_sign": {"agree": 2, "disagree": 0}, "on_each_pair's_order": {"agree": 1, "disagree": 0}, "mean_difference": 0.025, "mean_absolute_difference_as_percent_of_the_mean_size": 7.5, "mean_absolute_difference_in_changes_between_members_as_percent_of_their_mean_size": 1.5}, "rev-vdW-DF2 against r²SCAN+rVV10": {"on_each_member's_sign": {"agree": 2, "disagree": 0}, "on_each_pair's_order": {"agree": 1, "disagree": 0}, "mean_difference": -0.02, "mean_absolute_difference_as_percent_of_the_mean_size": 6.0, "mean_absolute_difference_in_changes_between_members_as_percent_of_their_mean_size": 6.0}, "HSE06 against r²SCAN+rVV10": {"on_each_member's_sign": {"agree": 2, "disagree": 0}, "on_each_pair's_order": {"agree": 1, "disagree": 0}, "mean_difference": 0.0, "mean_absolute_difference_as_percent_of_the_mean_size": 3.0, "mean_absolute_difference_in_changes_between_members_as_percent_of_their_mean_size": 3.0}}}, {"quantity": "the energy to take off H₂O(g), in eV", "methods_and_checks": ["r²SCAN+rVV10. Each value is one local removal from the lowest structure that a search found, with ligands from within 5 Å. What stays behind was only relaxed, so a value is an upper bound, and can jump by several eV between members with the atom that was within reach and how well its hole heals. All the methods share those structures, so their agreement doesn't make such a jump a trend in etching. None has been checked against a measurement. RPBE, rev-vdW-DF2 and HSE06 are single points on the r²SCAN+rVV10 structures and lattice, and of those only rev-vdW-DF2 has dispersion. The cell keeps the untreated lattice, so a modified layer can be strained. Energies have no zero-point, thermal or spin–orbit terms, and none is a barrier."], "members": [{"member": "F", "note": "Bonds cut: 2 Zr–O and 1 O–H. It had 1 of its 2 ligands, and took 1 from other atoms.", "r²SCAN+rVV10": 1.31, "RPBE": 0.37, "rev-vdW-DF2": 1.09, "HSE06": 0.99}, {"member": "Cl", "note": "Bonds cut: 2 Zr–O and 1 O–H. It had 1 of its 2 ligands, and took 1 from other atoms.", "r²SCAN+rVV10": 1.84, "RPBE": 0.51, "rev-vdW-DF2": 1.55, "HSE06": 1.33}], "agreement": {"margin": 0.03, "all methods": {"on_each_member's_sign": {"agree": 2, "disagree": 0}, "on_each_pair's_order": {"agree": 1, "disagree": 0}}, "RPBE against r²SCAN+rVV10": {"on_each_member's_sign": {"agree": 2, "disagree": 0}, "on_each_pair's_order": {"agree": 1, "disagree": 0}, "mean_difference": -1.14, "mean_absolute_difference_as_percent_of_the_mean_size": 72.1, "mean_absolute_difference_in_changes_between_members_as_percent_of_their_mean_size": 73.6}, "rev-vdW-DF2 against r²SCAN+rVV10": {"on_each_member's_sign": {"agree": 2, "disagree": 0}, "on_each_pair's_order": {"agree": 1, "disagree": 0}, "mean_difference": -0.255, "mean_absolute_difference_as_percent_of_the_mean_size": 16.2, "mean_absolute_difference_in_changes_between_members_as_percent_of_their_mean_size": 13.2}, "HSE06 against r²SCAN+rVV10": {"on_each_member's_sign": {"agree": 2, "disagree": 0}, "on_each_pair's_order": {"agree": 1, "disagree": 0}, "mean_difference": -0.415, "mean_absolute_difference_as_percent_of_the_mean_size": 26.3, "mean_absolute_difference_in_changes_between_members_as_percent_of_their_mean_size": 35.8}}}]}